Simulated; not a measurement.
{"reaction": "Hf(CH3)2Cp2 + SiF(OSiH3)3 → Hf(CH3)2CpF + Si(OSiH3)3(cyclo[CHCHCHCHCH])", "site": "SiF(OSiH3)3 stands for a fluoride. The surface is silica.", "what": "Exchange. It breaks Hf–C and Si–F, and makes Hf–F and Si–C.", "abbreviations": {"Cp": "cyclopentadienyl, C5H5"}, "about": "In area-selective deposition, unwanted growth often starts at a few sites or flaws of the surface that should stay bare. This is one first reaction at such a site, of a precursor, a fragment of one, an inhibitor, a co-reactant or a by-product. The second reactant is a small molecule that stands for one site of a surface, and its other groups only cap the bonds that would go on into the solid. It's free in the gas, so it lacks the solid's stiffness, crowding and neighbouring sites, and a cap that bends round and binds can set a value or a trend. Each molecule is taken as a monomer, though some dimerise, as many of Al's do. The entropies and rates are those of two free molecules, so they don't give a chance of sticking to a surface. The reaction was listed by rule, so the same pair may react faster in another way, and its molecules may never have been made. A complex may be held by a cap, and needn't be the lowest. Formulas show which atoms were joined at the start, and no multiple bonds.", "method": {"program": "PySCF 2.15.1, in Gaussian basis sets with density fitting. Elements beyond Kr have scalar-relativistic core potentials, and lighter ones no relativity.", "search": "The learned potential OrbMol-v2 searched each molecule's shapes, conformers and spins. It sought the path from random guesses with the bonds half made, and by drawing the free molecules together, and followed each saddle down on both sides. Isomers of one complex are taken to interconvert freely.", "structures": "The lowest few forms of each molecule and the lowest path's saddles were relaxed in ωB97X-D3(BJ), in def2-TZVP with def2-SVP on C and H. So were that path's intermediates, and the reactants' complex and the deepest one where the potential binds them by over 34 kJ/mol, in one whole spin. That functional also gave the harmonic vibrations (by finite differences), the dipoles, the Mayer bond orders and the Hirshfeld charges, whose free atoms are spherical, spin-restricted Hartree–Fock ones.", "energies": "Single points on those structures in def2-TZVPD, with no counterpoise correction. ωB97M-V is the main method, and each molecule has the spin that is lowest in it. Open shells are unrestricted, and so is a singlet saddle, pair's complex or molecule with a partly filled d shell, where ωB97X-D3(BJ) finds that lower. Those states were tested for stability only in that functional, from which the others start. The d⁰ molecules of Cr, Ru and Os were tested too, unless a doubt says otherwise, but are taken as open shells only where all four functionals prefer that by 8 kJ/mol or more, since exact exchange favours it. Other singlet molecules are restricted and untested. r²SCAN has no exact exchange, and usually puts barriers too low. Spin–orbit coupling is left out, but for the levels of free O, OH and halogen atoms, which are from separate first-order PBE0 runs in our DFT code.", "thermal_terms": "Ideal gases at 1 bar, of rigid rotors with unscaled harmonic vibrations, each in one conformer. The entropy of modes under about 100 cm⁻¹ is damped by Grimme's formula. All the methods share these terms.", "rates": "Transition-state theory from the free reactants over each saddle, with Eckart's tunnelling. That is in series with their meeting, as hard spheres 5 Å across, and with the products' parting, by detailed balance with such a meeting (or for a single product, with its falling apart at kT/h). They're forward rates, in the limit of high pressure, with any complex in a steady state. An error of 10 kJ/mol changes one eightfold at 300 °C. The shared entropies' error can be tenfold too, and isn't in the spread."}, "known_errors": ["Against measurements on small molecules, ωB97M-V missed three of our five marks. Its reaction enthalpies are off by 7 kJ/mol on average (8%) in 27 cases with no transition metal, which passed, and by 20 (24%) in 14 with one, which missed. Its 16 rates of abstraction are off threefold on average, which passed. Its 12 other rates are off twentyfold, and their changes between like cases by 106%, which missed. The worst are its only two of transition metals: Ti(NMe2)4 with NH3 is ten million times too slow, for no known reason, and Fe(CO)4 with H2, which changes spin, 20,000 times too fast. Its 20 activation energies are off by 7 kJ/mol (42%), which missed. In that order CCSD(T), which lacks that Ti case, is off by 6%, 16%, elevenfold, eightfold and 21%. Four more cases have no calculated rate. Nearly all the rates are of silanes and germanes, and none is of Mo, W, Ru, Rh or Ir, nor of an exchange between centres, a silylation, an addition to an oxo or a transfer of O.", "In 47 random cases with a rate, most of them small, a separate search from other random starts gave one over ten times higher in 1 (2%), by 300,000 times, and over ten times lower in 2.", "DFT refines only the potential's lowest saddle for a stage, unless that fails. ", "No site's model was checked against a measurement on a surface. So a small difference between two sites may be chance."], "molecules": {"Hf(CH3)2Cp2": {"spin": "singlet", "reacting_bonds": ["Hf–C 2.50 Å, order 0.35; summed over that group's 5 donor atoms, 1.67"], "charges_e": ["Hf +0.53"], "dipole_D": 1.9, "symmetry_number": 2}, "SiF(OSiH3)3": {"spin": "singlet", "reacting_bonds": ["Si–F 1.58 Å, order 1.22"], "charges_e": ["Si +0.63"], "dipole_D": 2.32, "symmetry_number": 3}, "Hf(CH3)2CpF": {"spin": "singlet", "reacting_bonds": ["Hf–F 1.92 Å, order 0.98"], "charges_e": ["Hf +0.69"], "dipole_D": 2.27, "symmetry_number": 1}, "Si(OSiH3)3(cyclo[CHCHCHCHCH])": {"spin": "singlet", "reacting_bonds": ["Si–C 1.87 Å, order 0.98"], "charges_e": ["Si +0.56"], "dipole_D": 0.71, "symmetry_number": 1}}, "reaction_enthalpy_at_298_K_kJ_mol": {"ωB97M-V": 92.6, "PW6B95-D3(BJ)": 102.1, "PBE0-D3(BJ)": 85.4, "r²SCAN-D4": 83.3, "range": "18.8 kJ/mol, 21% of their mean size", "signs": "agree"}, "of_which_zero_point_kJ_mol": -8.6, "reaction_entropy_at_298_K_J_mol_K": 30.5, "ωB97M-V_reaction_free_energy_at_1_bar_kJ_mol": {"100 °C": 81.3, "200 °C": 78.3, "300 °C": 75.3, "400 °C": 72.2}, "paths": [{"whole_spin": "singlet", "tries": 200, "path": "The lowest found. A lower one may exist.", "stages": [{"saddle_between": "the reactants' complex and the products' complex, by descents in DFT", "imaginary_mode_cm-1": "42i", "enthalpy_over_the_free_reactants_at_298_K_kJ_mol": {"ωB97M-V": 148.4, "PW6B95-D3(BJ)": 152.3, "PBE0-D3(BJ)": 149.8, "r²SCAN-D4": 145.0, "range": "7.3 kJ/mol, 5% of their mean size", "signs": "agree"}, "of_which_zero_point_kJ_mol": 0.1, "entropy_at_298_K_J_mol_K": -226.9, "parting": ["Hf–C 2.59 Å, order 0.35; summed over that group's 5 donor atoms, 0.69", "Si–F 1.81 Å, order 0.57"], "forming": ["Hf–F 2.14 Å, order 0.38", "Si–C 2.01 Å, order 0.79"], "charge_on_the_first_reactants_atoms_e": 0.24, "structure_Å": "Hf 0.00 0.00 0.00; C -0.79 -1.14 1.73; H -1.53 -0.59 2.32; H -0.01 -1.53 2.41; H -1.30 -2.03 1.29; C -2.10 0.69 -0.45; H -2.24 1.39 -1.29; H -2.74 -0.19 -0.63; H -2.49 1.18 0.46; C -0.79 -1.54 -2.43; H -1.87 -1.60 -2.30; C 0.09 -2.58 -2.53; H -0.16 -3.64 -2.47; C 1.46 -2.06 -2.66; H 2.11 -2.52 -3.41; C 1.30 -0.61 -2.75; H 2.12 0.09 -2.91; C -0.03 -0.29 -2.58; H -0.46 0.71 -2.66; C 1.62 1.06 1.56; H 2.04 0.43 2.35; C 2.16 1.22 0.26; H 3.06 0.74 -0.12; C 1.29 2.08 -0.47; H 1.42 2.40 -1.50; C 0.22 2.45 0.39; H -0.62 3.10 0.13; C 0.42 1.81 1.64; H -0.24 1.87 2.50; F 1.35 -1.66 -0.15; Si 2.55 -2.65 -1.08; O 3.81 -1.63 -1.40; Si 5.39 -1.50 -1.01; H 6.21 -1.69 -2.23; H 5.63 -0.13 -0.47; H 5.79 -2.50 0.01; O 3.00 -3.24 0.43; Si 3.37 -2.60 1.88; H 3.90 -1.21 1.72; H 4.41 -3.43 2.53; H 2.18 -2.52 2.77; O 2.63 -4.16 -1.77; Si 3.26 -5.53 -1.10; H 3.25 -6.56 -2.17; H 2.43 -6.04 0.03; H 4.66 -5.33 -0.65"}], "lowest_complexes_found": [{"what": "the products' complex", "enthalpy_over_the_free_reactants_at_298_K_kJ_mol": {"ωB97M-V": 51.2, "PW6B95-D3(BJ)": 54.9, "PBE0-D3(BJ)": 55.8, "r²SCAN-D4": 54.3, "range": "4.6 kJ/mol, 9% of their mean size", "signs": "agree"}, "entropy_at_298_K_J_mol_K": -213.2, "parting": ["Hf–C 4.25 Å, order 0.00", "Si–F 2.69 Å, order 0.07"], "forming": ["Hf–F 1.99 Å, order 0.73", "Si–C 1.87 Å, order 1.00"], "other_bonds_between_the_two": ["Hf–O 2.36 Å, order 0.26"], "charge_on_the_first_reactants_atoms_e": 0.14}]}], "rates": {"°C": [100, 200, 300, 400], "log10_rate_constant_cm3_per_molecule_and_s": {"ωB97M-V": [-39.0, -34.4, -31.3, -29.2], "PW6B95-D3(BJ)": [-39.6, -34.8, -31.7, -29.5], "PBE0-D3(BJ)": [-39.2, -34.6, -31.5, -29.3], "r²SCAN-D4": [-38.5, -34.0, -31.0, -28.9], "range": [1.1, 0.8, 0.7, 0.6]}, "ωB97M-V_log10_chance_per_collision": [-29.3, -24.8, -21.7, -19.6], "ωB97M-V_limited_at_300_°C_by": "a saddle", "ωB97M-V_tunnelling_factor_at_the_highest_saddle": [1.0, 1.0, 1.0, 1.0]}, "doubts": ["Some of these results are doubtful; see the notes after them."], "notes_on_the_results": {"doubts": ["DFT didn't confirm the potential's lowest saddle for a stage of the singlet path, so the one given is from its next, which was up to 39 kJ/mol higher."]}, "run_times": ["search over shapes, conformers and spins, with the learned potential OrbMol-v2, 2 runs (26 to 29 atoms): 172 to 193 s each on 16 vCPUs (AMD EPYC).", "ωB97X-D3(BJ) relaxations and vibrations, and single points in four functionals, in PySCF, 2 runs (20 to 29 atoms): 1,305 to 4,411 s each on 8 vCPUs (AMD EPYC).", "search over shapes, conformers and spins, with the learned potential OrbMol-v2, 2 runs (17 to 20 atoms): 45 to 85 s each on 4 vCPUs (AMD EPYC, Intel Xeon).", "ωB97X-D3(BJ) relaxations and vibrations, and single points in four functionals, in PySCF, 2 runs (17 to 26 atoms): 857 to 2,479 s each on 16 vCPUs (AMD EPYC).", "search for a reaction's path, with the learned potential OrbMol-v2 (46 atoms): 2,873 s on 16 vCPUs (Intel Xeon).", "a saddle search in PySCF, with no result as it passed its time limit: 60,004 s on 32 vCPUs (AMD EPYC).", "ωB97X-D3(BJ) saddle search and vibrations, and single points in four functionals, in PySCF (46 atoms): 56,663 s on 60 vCPUs (AMD EPYC).", "ωB97X-D3(BJ) relaxation of a complex, its vibrations, and single points in four functionals, in PySCF (46 atoms): 22,959 s on 32 vCPUs (Intel Xeon).", "search for a reaction's path, with the learned potential OrbMol-v2 (46 atoms): 3,991 s on 32 vCPUs (AMD EPYC)."]}